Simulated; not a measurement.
{"series": "Diffusion of F along grain boundaries of Cu (fcc)", "what_changes": "the boundary", "about": "These values are gathered from the members' own records, and the series may have further members that aren't given here. A pair of members is compared in the methods that have both. The methods disagree on it if two put it in opposite orders, each by more than any stated margin, and it's otherwise too close to tell if one is within that margin. Signs are counted likewise. A percentage is null where the mean size is within the margin. Agreement between methods doesn't show that they're right.", "quantities": [{"quantity": "activation energy in the easiest direction, in eV", "methods_and_checks": ["r²SCAN forms and saddles in the DFT code, from a learned potential's search, with the other methods as single points on those structures, scaled to their own lattices. They're at 0 K, with one defect in a small periodic cell. Each activation energy counts from the lowest state in its own cell, so a boundary that binds the mover can have a higher one than the crystal and still carry more. H, B, C, N and O were made to travel only as interstitials. This sort missed its lab check, of activation energies in metals. Differences between guests in one metal were off by 0.41 eV, or 148% of their measured size. Differences between metals' self-diffusion were off by 0.50 eV, or 54% of their measured size. Most guests' measurements are of the triple product, which includes segregation, and were compared with the route's top over the guest in the perfect crystal. The median of three of our higher-energy boundaries stood for a polycrystal. Each was taken in its easiest direction, though a real polycrystal needs the harder ones too."], "members": [{"member": "Σ3 (111)[1-10] symmetric tilt boundary", "r²SCAN": 1.08, "PBEsol": 1.18, "RPBE": 1.02}, {"member": "Σ11 (113)[1-10] symmetric tilt boundary", "r²SCAN": 0.84, "PBEsol": 0.9, "RPBE": 0.79}, {"member": "Σ3 (112)[1-10] symmetric tilt boundary", "r²SCAN": 0.19, "PBEsol": 0.21, "RPBE": 0.2}, {"member": "Σ5 (001) twist boundary", "note": "For F in place of Cu, with one Cu vacancy, at the boundary: at its highest point in either direction the two sides have sheared by 0.4 Å, which one defect couldn't do to a wide boundary, so that barrier may depend on the cell's width. For F as an interstitial, at the boundary: its highest hop along [310] moves 5 atoms at once, by 7.1 Å in all, in a cell only 8.0 Å wide, so its barrier may depend on that width.", "r²SCAN": 0.46, "PBEsol": 0.46, "RPBE": 0.45}, {"member": "Σ13 (320)[001] symmetric tilt boundary", "r²SCAN": 0.76, "PBEsol": 0.8, "RPBE": 0.7}, {"member": "Σ9 (221)[1-10] symmetric tilt boundary", "r²SCAN": 0.14, "PBEsol": 0.15, "RPBE": 0.18}, {"member": "Σ5 (310)[001] symmetric tilt boundary", "r²SCAN": 0.54, "PBEsol": 0.49, "RPBE": 0.5}, {"member": "Σ17 (410)[001] symmetric tilt boundary", "r²SCAN": 0.42, "PBEsol": 0.41, "RPBE": 0.39}, {"member": "Σ5 (210)[001] symmetric tilt boundary", "r²SCAN": 0.35, "PBEsol": 0.37, "RPBE": 0.34}], "agreement": {"margin": 0.05, "all methods": {"on_each_member's_sign": {"agree": 9, "disagree": 0}, "on_each_pair's_order": {"agree": 32, "disagree": 0, "too_close_to_tell": 4}}, "PBEsol against r²SCAN": {"on_each_member's_sign": {"agree": 9, "disagree": 0}, "on_each_pair's_order": {"agree": 32, "disagree": 0, "too_close_to_tell": 4}, "mean_difference": 0.0211, "mean_absolute_difference_as_percent_of_the_mean_size": 6.5, "mean_absolute_difference_in_changes_between_members_as_percent_of_their_mean_size": 13.5}, "RPBE against r²SCAN": {"on_each_member's_sign": {"agree": 9, "disagree": 0}, "on_each_pair's_order": {"agree": 32, "disagree": 0, "too_close_to_tell": 4}, "mean_difference": -0.0233, "mean_absolute_difference_as_percent_of_the_mean_size": 6.5, "mean_absolute_difference_in_changes_between_members_as_percent_of_their_mean_size": 10.8}}}, {"quantity": "segregation energy of the lowest state, in eV (negative where it's bound)", "methods_and_checks": ["r²SCAN forms and saddles in the DFT code, from a learned potential's search, with the other methods as single points on those structures, scaled to their own lattices. They're at 0 K, with one defect in a small periodic cell. Each activation energy counts from the lowest state in its own cell, so a boundary that binds the mover can have a higher one than the crystal and still carry more. H, B, C, N and O were made to travel only as interstitials. This sort missed its lab check, of activation energies in metals. Differences between guests in one metal were off by 0.41 eV, or 148% of their measured size. Differences between metals' self-diffusion were off by 0.50 eV, or 54% of their measured size. Most guests' measurements are of the triple product, which includes segregation, and were compared with the route's top over the guest in the perfect crystal. The median of three of our higher-energy boundaries stood for a polycrystal. Each was taken in its easiest direction, though a real polycrystal needs the harder ones too."], "members": [{"member": "Σ3 (111)[1-10] symmetric tilt boundary", "r²SCAN": 0.0, "PBEsol": 0.01, "RPBE": 0.0}, {"member": "Σ11 (113)[1-10] symmetric tilt boundary", "r²SCAN": -0.47, "PBEsol": -0.42, "RPBE": -0.39}, {"member": "Σ3 (112)[1-10] symmetric tilt boundary", "r²SCAN": -0.46, "PBEsol": -0.4, "RPBE": -0.38}, {"member": "Σ5 (001) twist boundary", "note": "For F in place of Cu, with one Cu vacancy, at the boundary: at its highest point in either direction the two sides have sheared by 0.4 Å, which one defect couldn't do to a wide boundary, so that barrier may depend on the cell's width. For F as an interstitial, at the boundary: its highest hop along [310] moves 5 atoms at once, by 7.1 Å in all, in a cell only 8.0 Å wide, so its barrier may depend on that width.", "r²SCAN": -0.77, "PBEsol": -0.7, "RPBE": -0.65}, {"member": "Σ13 (320)[001] symmetric tilt boundary", "r²SCAN": -1.09, "PBEsol": -1.01, "RPBE": -0.92}, {"member": "Σ9 (221)[1-10] symmetric tilt boundary", "r²SCAN": -0.74, "PBEsol": -0.71, "RPBE": -0.62}, {"member": "Σ5 (310)[001] symmetric tilt boundary", "r²SCAN": -1.1, "PBEsol": -1.01, "RPBE": -0.94}, {"member": "Σ17 (410)[001] symmetric tilt boundary", "r²SCAN": -1.17, "PBEsol": -1.08, "RPBE": -1.0}, {"member": "Σ5 (210)[001] symmetric tilt boundary", "r²SCAN": -1.12, "PBEsol": -1.05, "RPBE": -0.97}], "agreement": {"margin": 0.05, "all methods": {"on_each_member's_sign": {"agree": 8, "disagree": 0, "too_close_to_tell": 1}, "on_each_pair's_order": {"agree": 30, "disagree": 0, "too_close_to_tell": 6}}, "PBEsol against r²SCAN": {"on_each_member's_sign": {"agree": 8, "disagree": 0, "too_close_to_tell": 1}, "on_each_pair's_order": {"agree": 30, "disagree": 0, "too_close_to_tell": 6}, "mean_difference": 0.0611, "mean_absolute_difference_as_percent_of_the_mean_size": 7.9, "mean_absolute_difference_in_changes_between_members_as_percent_of_their_mean_size": 6.9}, "RPBE against r²SCAN": {"on_each_member's_sign": {"agree": 8, "disagree": 0, "too_close_to_tell": 1}, "on_each_pair's_order": {"agree": 30, "disagree": 0, "too_close_to_tell": 6}, "mean_difference": 0.117, "mean_absolute_difference_as_percent_of_the_mean_size": 15.2, "mean_absolute_difference_in_changes_between_members_as_percent_of_their_mean_size": 13.8}}}, {"quantity": "activation energy in the easiest direction less the perfect crystal's, in eV", "methods_and_checks": ["r²SCAN forms and saddles in the DFT code, from a learned potential's search, with the other methods as single points on those structures, scaled to their own lattices. They're at 0 K, with one defect in a small periodic cell. Each activation energy counts from the lowest state in its own cell, so a boundary that binds the mover can have a higher one than the crystal and still carry more. H, B, C, N and O were made to travel only as interstitials. This sort missed its lab check, of activation energies in metals. Differences between guests in one metal were off by 0.41 eV, or 148% of their measured size. Differences between metals' self-diffusion were off by 0.50 eV, or 54% of their measured size. Most guests' measurements are of the triple product, which includes segregation, and were compared with the route's top over the guest in the perfect crystal. The median of three of our higher-energy boundaries stood for a polycrystal. Each was taken in its easiest direction, though a real polycrystal needs the harder ones too."], "members": [{"member": "Σ3 (111)[1-10] symmetric tilt boundary", "r²SCAN": -0.02, "PBEsol": -0.03, "RPBE": -0.02}, {"member": "Σ11 (113)[1-10] symmetric tilt boundary", "r²SCAN": -0.26, "PBEsol": -0.31, "RPBE": -0.24}, {"member": "Σ3 (112)[1-10] symmetric tilt boundary", "r²SCAN": -0.92, "PBEsol": -1.0, "RPBE": -0.84}, {"member": "Σ5 (001) twist boundary", "note": "For F in place of Cu, with one Cu vacancy, at the boundary: at its highest point in either direction the two sides have sheared by 0.4 Å, which one defect couldn't do to a wide boundary, so that barrier may depend on the cell's width. For F as an interstitial, at the boundary: its highest hop along [310] moves 5 atoms at once, by 7.1 Å in all, in a cell only 8.0 Å wide, so its barrier may depend on that width.", "r²SCAN": -0.65, "PBEsol": -0.75, "RPBE": -0.58}, {"member": "Σ13 (320)[001] symmetric tilt boundary", "r²SCAN": -0.34, "PBEsol": -0.41, "RPBE": -0.34}, {"member": "Σ9 (221)[1-10] symmetric tilt boundary", "r²SCAN": -0.96, "PBEsol": -1.06, "RPBE": -0.86}, {"member": "Σ5 (310)[001] symmetric tilt boundary", "r²SCAN": -0.57, "PBEsol": -0.72, "RPBE": -0.54}, {"member": "Σ17 (410)[001] symmetric tilt boundary", "r²SCAN": -0.69, "PBEsol": -0.8, "RPBE": -0.65}, {"member": "Σ5 (210)[001] symmetric tilt boundary", "r²SCAN": -0.75, "PBEsol": -0.84, "RPBE": -0.69}], "agreement": {"margin": 0.05, "all methods": {"on_each_member's_sign": {"agree": 8, "disagree": 0, "too_close_to_tell": 1}, "on_each_pair's_order": {"agree": 32, "disagree": 0, "too_close_to_tell": 4}}, "PBEsol against r²SCAN": {"on_each_member's_sign": {"agree": 8, "disagree": 0, "too_close_to_tell": 1}, "on_each_pair's_order": {"agree": 32, "disagree": 0, "too_close_to_tell": 4}, "mean_difference": -0.0844, "mean_absolute_difference_as_percent_of_the_mean_size": 14.7, "mean_absolute_difference_in_changes_between_members_as_percent_of_their_mean_size": 12.3}, "RPBE against r²SCAN": {"on_each_member's_sign": {"agree": 8, "disagree": 0, "too_close_to_tell": 1}, "on_each_pair's_order": {"agree": 32, "disagree": 0, "too_close_to_tell": 4}, "mean_difference": 0.0444, "mean_absolute_difference_as_percent_of_the_mean_size": 7.8, "mean_absolute_difference_in_changes_between_members_as_percent_of_their_mean_size": 11.5}}}, {"quantity": "activation energy of that mover's dilute flux in the easiest direction less the perfect crystal's, in eV (with the segregation energy counted)", "methods_and_checks": ["r²SCAN forms and saddles in the DFT code, from a learned potential's search, with the other methods as single points on those structures, scaled to their own lattices. They're at 0 K, with one defect in a small periodic cell. Each activation energy counts from the lowest state in its own cell, so a boundary that binds the mover can have a higher one than the crystal and still carry more. H, B, C, N and O were made to travel only as interstitials. This sort missed its lab check, of activation energies in metals. Differences between guests in one metal were off by 0.41 eV, or 148% of their measured size. Differences between metals' self-diffusion were off by 0.50 eV, or 54% of their measured size. Most guests' measurements are of the triple product, which includes segregation, and were compared with the route's top over the guest in the perfect crystal. The median of three of our higher-energy boundaries stood for a polycrystal. Each was taken in its easiest direction, though a real polycrystal needs the harder ones too."], "members": [{"member": "Σ3 (111)[1-10] symmetric tilt boundary", "r²SCAN": -0.02, "PBEsol": -0.03, "RPBE": -0.02}, {"member": "Σ11 (113)[1-10] symmetric tilt boundary", "r²SCAN": -0.74, "PBEsol": -0.73, "RPBE": -0.64}, {"member": "Σ3 (112)[1-10] symmetric tilt boundary", "r²SCAN": -1.38, "PBEsol": -1.4, "RPBE": -1.22}, {"member": "Σ5 (001) twist boundary", "note": "For F in place of Cu, with one Cu vacancy, at the boundary: at its highest point in either direction the two sides have sheared by 0.4 Å, which one defect couldn't do to a wide boundary, so that barrier may depend on the cell's width. For F as an interstitial, at the boundary: its highest hop along [310] moves 5 atoms at once, by 7.1 Å in all, in a cell only 8.0 Å wide, so its barrier may depend on that width.", "r²SCAN": -1.42, "PBEsol": -1.45, "RPBE": -1.24}, {"member": "Σ13 (320)[001] symmetric tilt boundary", "r²SCAN": -1.43, "PBEsol": -1.43, "RPBE": -1.26}, {"member": "Σ9 (221)[1-10] symmetric tilt boundary", "r²SCAN": -1.7, "PBEsol": -1.76, "RPBE": -1.47}, {"member": "Σ5 (310)[001] symmetric tilt boundary", "r²SCAN": -1.67, "PBEsol": -1.73, "RPBE": -1.48}, {"member": "Σ17 (410)[001] symmetric tilt boundary", "r²SCAN": -1.86, "PBEsol": -1.88, "RPBE": -1.64}, {"member": "Σ5 (210)[001] symmetric tilt boundary", "r²SCAN": -1.87, "PBEsol": -1.9, "RPBE": -1.66}], "agreement": {"margin": 0.05, "all methods": {"on_each_member's_sign": {"agree": 8, "disagree": 0, "too_close_to_tell": 1}, "on_each_pair's_order": {"agree": 31, "disagree": 0, "too_close_to_tell": 5}}, "PBEsol against r²SCAN": {"on_each_member's_sign": {"agree": 8, "disagree": 0, "too_close_to_tell": 1}, "on_each_pair's_order": {"agree": 31, "disagree": 0, "too_close_to_tell": 5}, "mean_difference": -0.0244, "mean_absolute_difference_as_percent_of_the_mean_size": 2.0, "mean_absolute_difference_in_changes_between_members_as_percent_of_their_mean_size": 4.4}, "RPBE against r²SCAN": {"on_each_member's_sign": {"agree": 8, "disagree": 0, "too_close_to_tell": 1}, "on_each_pair's_order": {"agree": 31, "disagree": 0, "too_close_to_tell": 5}, "mean_difference": 0.162, "mean_absolute_difference_as_percent_of_the_mean_size": 12.1, "mean_absolute_difference_in_changes_between_members_as_percent_of_their_mean_size": 12.0}}}]}